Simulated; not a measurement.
{"series": "Ir clusters on Co(0001)", "what_changes": "the number of atoms", "about": "These values are gathered from the members' own records, and the series may have further members that aren't given here. A pair of members is compared in the methods that have both. The methods disagree on it if two put it in opposite orders, each by more than any stated margin, and it's otherwise too close to tell if one is within that margin. Signs are counted likewise. A percentage is null where the mean size is within the margin. Agreement between methods doesn't show that they're right.", "quantities": [{"quantity": "heaped less flat, for the whole cluster (positive if flat is lower), in eV", "methods_and_checks": ["Slab DFT in our DFT code, on the lowest flat and heaped clusters that a search with learned potentials and DFT found. Each semilocal method relaxed those, and any hybrid's or VASP's values are single points. A positive binding is a gain. One that breaks or much stretches a bond of the slab counts as reacted, and is used only where no other was found, or where most clusters react. A cluster is heaped if an atom sits on top of others, or stands over 1.2 Å above one and clearly further from the slab, so an upright one counts. Any other is called flat, and can be tilted, puckered or even three-dimensional. Either may be a saddle. This method missed our own marks against measurements. In r²SCAN+rVV10, dimers' binding on metals had a median error of 47% (0.09 eV; always guessing the measured median gives 34%), too strong in 6 of 14, with the right sign in 10 of 11 changes over 0.1 eV. Lone atoms' binding, nearly all on metals, had a median error of 26% (0.53 eV; always guessing the measured median gives 15%), too strong in 21 of 26, with the right sign in 48 of 62 changes over 0.1 eV. Whether the flat cluster of six is the lower gave the observed wetting in 50 of 59 pairs, and wrongly said 'wets' in 9 and 'does not wet' in 0, while guessing that metals alone are wetted gets 50. No nitride, silica or passivated face was among these. The search can miss a form's lowest cluster, and the slab, its mesh or a sheet's cell can be too small. A search of twice the effort from another seed, on 25 random pairs whose surface mostly stays intact, ended over 0.1 eV lower for 8 of 129 structures and as much higher for 1 (by at most 1.2 eV, or 11% of that one's binding against free atoms). It found 6 forms that the first hadn't, and missed 3. With a denser mesh (and a metal one layer thicker) or a wider sheet, the binding per atom of 12 clusters of four against free atoms moved by at most 0.09 eV (2%). Heaped less flat moved by at most 0.11 eV (10% of its mean size), but for one case whose new search missed the lowest heap, by 2.0 eV."], "members": [{"member": "2 atoms", "RPBE": 2.35, "r²SCAN+rVV10": 3.04}, {"member": "3 atoms", "RPBE": 1.58, "r²SCAN+rVV10": 1.89}, {"member": "4 atoms", "note": "Its own record lists doubts.", "RPBE": 1.3, "r²SCAN+rVV10": 1.55}, {"member": "5 atoms", "note": "A reacted structure lies 0.4 eV lower in RPBE. Its own record lists doubts.", "RPBE": 0.83, "r²SCAN+rVV10": 1.24}, {"member": "6 atoms", "note": "Its own record lists doubts.", "RPBE": 1.49, "r²SCAN+rVV10": 1.52}], "agreement": {"margin": 0.05, "r²SCAN+rVV10 against RPBE": {"on_each_member's_sign": {"agree": 5, "disagree": 0}, "on_each_pair's_order": {"agree": 9, "disagree": 0, "too_close_to_tell": 1}, "mean_difference": 0.338, "mean_absolute_difference_as_percent_of_the_mean_size": 22.4, "mean_absolute_difference_in_changes_between_members_as_percent_of_their_mean_size": 44.6}}}, {"quantity": "binding of the last atom, against a lone adatom, in eV", "methods_and_checks": ["Slab DFT in our DFT code, on the lowest flat and heaped clusters that a search with learned potentials and DFT found. Each semilocal method relaxed those, and any hybrid's or VASP's values are single points. A positive binding is a gain. One that breaks or much stretches a bond of the slab counts as reacted, and is used only where no other was found, or where most clusters react. A cluster is heaped if an atom sits on top of others, or stands over 1.2 Å above one and clearly further from the slab, so an upright one counts. Any other is called flat, and can be tilted, puckered or even three-dimensional. Either may be a saddle. This method missed our own marks against measurements. In r²SCAN+rVV10, dimers' binding on metals had a median error of 47% (0.09 eV; always guessing the measured median gives 34%), too strong in 6 of 14, with the right sign in 10 of 11 changes over 0.1 eV. Lone atoms' binding, nearly all on metals, had a median error of 26% (0.53 eV; always guessing the measured median gives 15%), too strong in 21 of 26, with the right sign in 48 of 62 changes over 0.1 eV. Whether the flat cluster of six is the lower gave the observed wetting in 50 of 59 pairs, and wrongly said 'wets' in 9 and 'does not wet' in 0, while guessing that metals alone are wetted gets 50. No nitride, silica or passivated face was among these. The search can miss a form's lowest cluster, and the slab, its mesh or a sheet's cell can be too small. A search of twice the effort from another seed, on 25 random pairs whose surface mostly stays intact, ended over 0.1 eV lower for 8 of 129 structures and as much higher for 1 (by at most 1.2 eV, or 11% of that one's binding against free atoms). It found 6 forms that the first hadn't, and missed 3. With a denser mesh (and a metal one layer thicker) or a wider sheet, the binding per atom of 12 clusters of four against free atoms moved by at most 0.09 eV (2%). Heaped less flat moved by at most 0.11 eV (10% of its mean size), but for one case whose new search missed the lowest heap, by 2.0 eV."], "members": [{"member": "2 atoms", "RPBE": 0.33, "r²SCAN+rVV10": 0.26}, {"member": "3 atoms", "RPBE": 0.72, "r²SCAN+rVV10": 0.64}, {"member": "4 atoms", "note": "Its own record lists doubts.", "RPBE": 0.85, "r²SCAN+rVV10": 1.0}, {"member": "5 atoms", "note": "A reacted structure lies 0.4 eV lower in RPBE. Its own record lists doubts.", "RPBE": 0.73, "r²SCAN+rVV10": 0.75}, {"member": "6 atoms", "note": "Its own record lists doubts.", "RPBE": 1.54, "r²SCAN+rVV10": 1.47}], "agreement": {"margin": 0.05, "r²SCAN+rVV10 against RPBE": {"on_each_member's_sign": {"agree": 5, "disagree": 0}, "on_each_pair's_order": {"agree": 9, "disagree": 0, "too_close_to_tell": 1}, "mean_difference": -0.01, "mean_absolute_difference_as_percent_of_the_mean_size": 9.4, "mean_absolute_difference_in_changes_between_members_as_percent_of_their_mean_size": 21.6}}}, {"quantity": "energy per atom over the bulk metal, in eV", "methods_and_checks": ["Slab DFT in our DFT code, on the lowest flat and heaped clusters that a search with learned potentials and DFT found. Each semilocal method relaxed those, and any hybrid's or VASP's values are single points. A positive binding is a gain. One that breaks or much stretches a bond of the slab counts as reacted, and is used only where no other was found, or where most clusters react. A cluster is heaped if an atom sits on top of others, or stands over 1.2 Å above one and clearly further from the slab, so an upright one counts. Any other is called flat, and can be tilted, puckered or even three-dimensional. Either may be a saddle. This method missed our own marks against measurements. In r²SCAN+rVV10, dimers' binding on metals had a median error of 47% (0.09 eV; always guessing the measured median gives 34%), too strong in 6 of 14, with the right sign in 10 of 11 changes over 0.1 eV. Lone atoms' binding, nearly all on metals, had a median error of 26% (0.53 eV; always guessing the measured median gives 15%), too strong in 21 of 26, with the right sign in 48 of 62 changes over 0.1 eV. Whether the flat cluster of six is the lower gave the observed wetting in 50 of 59 pairs, and wrongly said 'wets' in 9 and 'does not wet' in 0, while guessing that metals alone are wetted gets 50. No nitride, silica or passivated face was among these. The search can miss a form's lowest cluster, and the slab, its mesh or a sheet's cell can be too small. A search of twice the effort from another seed, on 25 random pairs whose surface mostly stays intact, ended over 0.1 eV lower for 8 of 129 structures and as much higher for 1 (by at most 1.2 eV, or 11% of that one's binding against free atoms). It found 6 forms that the first hadn't, and missed 3. With a denser mesh (and a metal one layer thicker) or a wider sheet, the binding per atom of 12 clusters of four against free atoms moved by at most 0.09 eV (2%). Heaped less flat moved by at most 0.11 eV (10% of its mean size), but for one case whose new search missed the lowest heap, by 2.0 eV."], "members": [{"member": "2 atoms", "RPBE": 1.39, "r²SCAN+rVV10": 1.6}, {"member": "3 atoms", "RPBE": 1.2, "r²SCAN+rVV10": 1.43}, {"member": "4 atoms", "note": "Its own record lists doubts.", "RPBE": 1.08, "r²SCAN+rVV10": 1.25}, {"member": "5 atoms", "note": "A reacted structure lies 0.4 eV lower in RPBE. Its own record lists doubts.", "RPBE": 1.03, "r²SCAN+rVV10": 1.2}, {"member": "6 atoms", "note": "Its own record lists doubts.", "RPBE": 0.86, "r²SCAN+rVV10": 1.04}], "agreement": {"margin": 0.04, "r²SCAN+rVV10 against RPBE": {"on_each_member's_sign": {"agree": 5, "disagree": 0}, "on_each_pair's_order": {"agree": 10, "disagree": 0}, "mean_difference": 0.192, "mean_absolute_difference_as_percent_of_the_mean_size": 17.3, "mean_absolute_difference_in_changes_between_members_as_percent_of_their_mean_size": 13.0}}}]}